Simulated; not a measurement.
{"reaction": "Rh(CH2CHCH2)3 + CH3C(O)OH → Rh(CH2CHCH2)2(CH3C(O)O) + CH3CHCH2", "what": "Protolysis in the gas: the CH3C(O)O of CH3C(O)OH takes the place of CH2CHCH2 on Rh, and that leaves with its H.", "abbreviations": {"CH2CHCH2": "allyl", "CH3C(O)O": "acetate"}, "about": "One reaction of two uncharged molecules in the gas. The first is a precursor for atomic layer or chemical vapour deposition, a fragment of one or the product of its earlier exchanges, and the other a co-reactant, etchant, by-product or radical that it may meet. Such reactions run where doses overlap, and are only analogues of those on a surface. The reaction was listed by rule, so the same pair may react faster in another way, and its molecules may never have been made. Each is taken as a monomer, though some, such as BH3 and many of Al's, dimerise. Formulas show which atoms are joined, and no multiple bonds.", "method": {"program": "PySCF 2.15.1, in Gaussian basis sets with density fitting. Elements beyond Kr have scalar-relativistic core potentials, and lighter ones no relativity.", "search": "The learned potential OrbMol-v2 searched each molecule's shapes, conformers and spins. It sought the path from random guesses with the bonds half made, and by drawing the free molecules together, and followed each saddle down on both sides. Isomers of one complex are taken to interconvert freely.", "structures": "The lowest few forms of each molecule and the lowest path's saddles were relaxed in ωB97X-D3(BJ), in def2-TZVP with def2-SVP on C and H. So were that path's intermediates, and the reactants' complex and the deepest one where the potential binds them by over 34 kJ/mol, in one whole spin. That functional also gave the harmonic vibrations (by finite differences), the dipoles, the Mayer bond orders and the Hirshfeld charges, whose free atoms are spherical, spin-restricted Hartree–Fock ones.", "energies": "Single points on those structures in def2-TZVPD, with no counterpoise correction. ωB97M-V is the main method, and each molecule has the spin that is lowest in it. Open shells are unrestricted, and so is a singlet saddle, pair's complex or molecule with a partly filled d shell, where ωB97X-D3(BJ) finds that lower. Those states were tested for stability only in that functional, from which the others start. The d⁰ molecules of Cr, Ru and Os were tested too, unless a doubt says otherwise, but are taken as open shells only where all four functionals prefer that by 8 kJ/mol or more, since exact exchange favours it. Other singlet molecules are restricted and untested. r²SCAN has no exact exchange, and usually puts barriers too low. Spin–orbit coupling is left out, but for the levels of free O, OH and halogen atoms, which are from separate first-order PBE0 runs in our DFT code.", "thermal_terms": "Ideal gases at 1 bar, of rigid rotors with unscaled harmonic vibrations, each in one conformer. The entropy of modes under about 100 cm⁻¹ is damped by Grimme's formula. All the methods share these terms.", "rates": "Transition-state theory from the free reactants over each saddle, with Eckart's tunnelling. That is in series with their meeting, as hard spheres 5 Å across, and with the products' parting, by detailed balance with such a meeting (or for a single product, with its falling apart at kT/h). They're forward rates, in the limit of high pressure, with any complex in a steady state. An error of 10 kJ/mol changes one eightfold at 300 °C. The shared entropies' error can be tenfold too, and isn't in the spread."}, "known_errors": ["Against measurements on small molecules, ωB97M-V missed three of our five marks. Its reaction enthalpies are off by 7 kJ/mol on average (8%) in 27 cases with no transition metal, which passed, and by 20 (24%) in 14 with one, which missed. Its 16 rates of abstraction are off threefold on average, which passed. Its 12 other rates are off twentyfold, and their changes between like cases by 106%, which missed. The worst are its only two of transition metals: Ti(NMe2)4 with NH3 is ten million times too slow, for no known reason, and Fe(CO)4 with H2, which changes spin, 20,000 times too fast. Its 20 activation energies are off by 7 kJ/mol (42%), which missed. In that order CCSD(T), which lacks that Ti case, is off by 6%, 16%, elevenfold, eightfold and 21%. Four more cases have no calculated rate. Nearly all the rates are of silanes and germanes, and none is of Mo, W, Ru, Rh or Ir, nor of an exchange between centres, a silylation, an addition to an oxo or a transfer of O.", "In 47 random cases with a rate, most of them small, a separate search from other random starts gave one over ten times higher in 1 (2%), by 300,000 times, and over ten times lower in 2.", "DFT refines only the potential's lowest saddle for a stage, unless that fails. "], "molecules": {"Rh(CH2CHCH2)3": {"spin": "singlet", "reacting_bonds": ["Rh–C 2.13 Å, order 0.49; summed over that group's 3 donor atoms, 1.77"], "charges_e": ["Rh +0.39"], "dipole_D": 0.42, "symmetry_number": 1}, "CH3C(O)OH": {"spin": "singlet", "reacting_bonds": ["H–O 0.97 Å, order 0.95"], "dipole_D": 1.77, "symmetry_number": 1}, "Rh(CH2CHCH2)2(CH3C(O)O)": {"spin": "singlet", "reacting_bonds": ["Rh–O 2.19 Å, order 0.40; summed over that group's 2 donor atoms, 0.79"], "charges_e": ["Rh +0.44"], "dipole_D": 1.97, "symmetry_number": 2}, "CH3CHCH2": {"spin": "singlet", "reacting_bonds": ["H–C 1.10 Å, order 0.96"], "dipole_D": 0.39, "symmetry_number": 1}}, "reaction_enthalpy_at_298_K_kJ_mol": {"ωB97M-V": -43.1, "PW6B95-D3(BJ)": -42.8, "PBE0-D3(BJ)": -32.0, "r²SCAN-D4": -46.1, "range": "14.1 kJ/mol, 34% of their mean size", "signs": "agree"}, "of_which_zero_point_kJ_mol": -3.6, "reaction_entropy_at_298_K_J_mol_K": 7.9, "ωB97M-V_reaction_free_energy_at_1_bar_kJ_mol": {"100 °C": -45.7, "200 °C": -45.8, "300 °C": -45.8, "400 °C": -45.6}, "paths": [{"whole_spin": "singlet", "tries": 208, "path": "The lowest found. A lower one may exist.", "stages": [{"saddle_between": "the reactants' complex and the products' complex, by descents on the potential, whose saddle is like this one", "imaginary_mode_cm-1": "1363i", "enthalpy_over_the_free_reactants_at_298_K_kJ_mol": {"ωB97M-V": 50.9, "PW6B95-D3(BJ)": 55.9, "PBE0-D3(BJ)": 50.5, "r²SCAN-D4": 40.5, "range": "15.4 kJ/mol, 31% of their mean size", "signs": "agree"}, "of_which_zero_point_kJ_mol": -8.7, "entropy_at_298_K_J_mol_K": -176.5, "parting": ["Rh–C 2.36 Å, order 0.45; summed over that group's 3 donor atoms, 0.47", "H–O 1.23 Å, order 0.45"], "forming": ["Rh–O 2.18 Å, order 0.34; summed over that group's 2 donor atoms, 0.37", "H–C 1.45 Å, order 0.39"], "charge_on_the_first_reactants_atoms_e": 0.12, "structure_Å": "Rh 0.00 0.00 0.00; C 1.23 -1.55 -0.93; H 1.97 -1.27 -1.68; H 0.46 -2.26 -1.25; C 1.55 -1.42 0.43; H 2.51 -0.97 0.71; C 0.52 -1.51 1.40; H 0.77 -1.26 2.44; H -0.28 -2.25 1.28; C -1.26 1.53 0.93; H -2.17 1.21 1.44; H -1.39 2.27 0.13; C -0.03 1.42 1.58; H 0.02 0.97 2.58; C 1.15 1.56 0.79; H 1.19 2.37 0.05; H 2.12 1.34 1.26; C 0.02 1.17 -2.05; H 1.11 1.14 -1.90; H -0.17 0.60 -2.98; C -0.45 2.57 -2.20; H -1.52 2.70 -2.44; C 0.28 3.68 -2.03; H -0.17 4.68 -2.14; H 1.35 3.64 -1.82; C -3.80 -1.66 -1.47; H -4.66 -1.05 -1.18; H -3.79 -2.60 -0.92; H -3.88 -1.86 -2.55; C -2.53 -0.88 -1.22; O -1.64 -1.36 -0.48; O -2.42 0.26 -1.78; H -1.24 0.59 -1.62"}], "lowest_complexes_found": [{"what": "the reactants' complex", "enthalpy_over_the_free_reactants_at_298_K_kJ_mol": {"ωB97M-V": -30.7, "PW6B95-D3(BJ)": -28.9, "PBE0-D3(BJ)": -29.0, "r²SCAN-D4": -29.8, "range": "1.8 kJ/mol, 6% of their mean size", "signs": "agree"}, "entropy_at_298_K_J_mol_K": -164.9, "parting": ["Rh–C 2.13 Å, order 0.49; summed over that group's 3 donor atoms, 1.79", "H–O 0.98 Å, order 0.88"], "forming": ["Rh–O 3.62 Å, order 0.00", "H–C 2.42 Å, order 0.03"], "charge_on_the_first_reactants_atoms_e": 0.04}]}], "rates": {"°C": [100, 200, 300, 400], "log10_rate_constant_cm3_per_molecule_and_s": {"ωB97M-V": [-22.3, -20.9, -20.0, -19.3], "PW6B95-D3(BJ)": [-23.0, -21.5, -20.4, -19.6], "PBE0-D3(BJ)": [-22.2, -20.9, -19.9, -19.2], "r²SCAN-D4": [-20.8, -19.8, -19.0, -18.5], "range": [2.2, 1.7, 1.4, 1.1]}, "ωB97M-V_log10_chance_per_collision": [-12.8, -11.5, -10.6, -9.9], "ωB97M-V_limited_at_300_°C_by": "a saddle", "ωB97M-V_tunnelling_factor_at_the_highest_saddle": [3.9, 2.2, 1.7, 1.5]}, "doubts": ["Some of these results are doubtful; see the notes after them."], "notes_on_the_results": {"doubts": ["On the potential the singlet saddle's descent towards the reactants stops in a strained form, about 21 kJ/mol over them. The way between the two wasn't sought, so the barrier may be higher."]}, "run_times": ["search over shapes, conformers and spins, with the learned potential OrbMol-v2 (25 atoms): 241 s on 16 vCPUs (AMD EPYC).", "ωB97X-D3(BJ) relaxations and vibrations, and single points in four functionals, in PySCF, 2 runs (24 to 25 atoms): 2,402 to 4,516 s each on 8 vCPUs (AMD EPYC).", "search over shapes, conformers and spins, with the learned potential OrbMol-v2, 3 runs (8 to 24 atoms): 22 to 217 s each on 4 vCPUs (AMD EPYC).", "ωB97X-D3(BJ) relaxations and vibrations, and single points in four functionals, in PySCF, 2 runs (8 to 9 atoms): 117 to 142 s each on 4 vCPUs (AMD EPYC).", "search for a reaction's path, with the learned potential OrbMol-v2, 2 runs (33 atoms): 1,571 to 2,172 s each on 16 vCPUs (AMD EPYC).", "ωB97X-D3(BJ) saddle search and vibrations, and single points in four functionals, in PySCF (33 atoms): 6,887 s on 16 vCPUs (AMD EPYC).", "ωB97X-D3(BJ) relaxation of a complex, its vibrations, and single points in four functionals, in PySCF (33 atoms): 4,907 s on 16 vCPUs (AMD EPYC)."]}